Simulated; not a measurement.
{"material": "Im-3m V(110) on Pnma MoO₃(100)", "family": "metals on semiconductors and insulators", "design": {"substrate": "MoO3", "film": "V", "fit": 1}, "method": "One abrupt interface between two stoichiometric slabs in vacuum, at 0 K, with the film strained to the substrate. Indices are on the axes of each space group's standard setting. Each crystal was relaxed beforehand in r²SCAN+rVV10 in VASP. The learned potential PET-MAD ranked its faces and endings, and with D3 chose the arrangement, and but for magnetic metals and some other magnets set the film's thinning and inner displacements and each slab's far face, which DFT holds as they are. r²SCAN+rVV10 in our DFT code (PAW, 480 eV, dipole correction) relaxed up to 6 Å on each side of the interface, and the same atoms of each slab alone, for up to three pairs of endings. The values are those of the pair with the highest work of separation less the cost of its two cuts, which is the potential's less what the bare slabs gain in DFT. Band edges are those of the unstrained bulk crystals in HSE06, plus any spin–orbit shift from r²SCAN in VASP, lined up by the atoms' potentials in each slab's middle, and followed to the interface along any field there.", "check_against_measurements": {"summary": "The barriers were compared with published measurements on 249 pairs, whatever face was measured and with a pair's two barriers related by its measured gap, and were 0.45 eV off for electrons and 0.53 for holes (root mean square), with the largest misses on wide gaps. Their differences between two substrates under one metal beat predicting none, though for electrons only narrowly without the gaps of over 5 eV, but those between two metals on one substrate didn't: they were 0.44 eV off against 0.38, though 70% of those measured at 0.2 eV or more had the right sign. The works were compared with those of 62 pairs, mostly from liquid drops on ceramics or glass and then raised by 28% (the median by which the solid metals' calculated surface energies exceed their liquids' measured surface tensions), and were 0.76 J/m² too high on average, most of all on nitrides, SiC and diamond, and their differences were worse than predicting none (1.04 against 0.54 J/m²). The dipole is unchecked. Where two metals' barriers were calculated to differ by 0.65 eV or more, the measured difference was typically a third of that, so a ranking of metals is the calculation's, and may not hold in real contacts. The 25 electron barriers that were calculated at 0.6 eV or less, with 1.5 eV or more for holes, were 0.5 eV too low on average. About a fifth of the library was added after this comparison: most of its magnets, ordered alloys and semimetals, every crystal of over 24 atoms, and those with Pr, Nd or a noble gas. Eleven electron barriers with those metals, seven of them Cr's, were then 0.77 eV off, or 0.43 without Cr on BN, which was 2.2 eV too low. Three more were stopped unfinished.", "properties": {"electron barrier": {"bar": "missed, with an error in a change of substrate of 0.63 eV, against a bar of 0.40 and 1.31 for predicting no change", "least_change_taken_as_resolved": "0.65 eV"}, "hole barrier": {"bar": "missed, with an error in a change of substrate of 0.80 eV, against a bar of 0.40 and 1.71 for predicting no change", "least_change_taken_as_resolved": "0.8 eV"}}, "failed": {"a barrier's change between two metals on one substrate": "an error of 0.44 eV, against a bar of 0.40 and 0.38 for predicting no change", "work of separation": "an error in a change of 1.04 J/m², against a bar of 0.45 and 0.54 for predicting no change"}}, "known_limit": "Against measurements of liquid metals on crystals with a gap, this method's works of separation did worse than predicting no change. They are those of ideal, clean faces, and can be many times the measured ones, above all on diamond, SiC and nitrides.", "warnings": ["V is taken to have no magnetic order, and so has no spin here, whether or not r²SCAN would give it a moment.", "Nothing tests how far the two crystals would react in time, or whether this interface could be grown. Other faces, endings or oxygen contents can give very different values."], "caution": "Some of these results are doubtful; see the notes after them.", "substrate": {"formula": "MoO3", "space_group": "Pnma", "lattice_lengths_A": [13.616, 3.687, 3.901], "face": "(100)", "cells_in_the_ending": 1, "outer_planes_before_relaxing": "O, MoO at 1.8 Å, O at 2.2 Å", "on_the_relaxed_bare_face": "each element's outermost atom lies at a depth of 0.0 Å for O and 1.7 Å for Mo", "hse06_gap_eV": 3.2, "r2scan_rvv10_gap_without_spin_orbit_coupling_eV": 2.25, "spin_orbit_coupling_included": true, "bare_ionisation_energy_eV": 9.57, "bare_electron_affinity_eV": 6.36}, "film": {"formula": "V", "space_group": "Im-3m", "lattice_lengths_A": [2.979, 2.979, 2.979], "face": "(110)", "cells_in_the_ending": 1, "outer_planes_before_relaxing": "V, V at 2.1 Å", "note": "The lattice lengths are the unstrained crystal's, and the bare levels the strained film's.", "bare_work_function_eV": 4.95}, "fit": "9 cells of V(110) on 4 of MoO₃(100), with [1-12] along [010], in 57.5 Å² and 150 atoms; the film is strained by +1.1% and +0.8% in the plane and −1.3% along its normal", "values": {"electron_barrier_eV": 0.16, "hole_barrier_eV": 3.04, "work_of_separation_J_per_m2": 3.98, "shortest_distance_across_A": 1.84, "interface_dipole_eV": -1.58}, "standard_errors": {"electron_barrier_eV": 0.2, "hole_barrier_eV": 0.2, "interface_dipole_eV": 0.2}, "definitions": {"electron_barrier_eV": "The substrate's conduction edge less the Fermi level.", "hole_barrier_eV": "The Fermi level less the substrate's valence edge.", "work_of_separation_J_per_m2": "The energy to part the interface into two relaxed slabs, with the film still strained.", "shortest_distance_across_A": "The shortest distance between an atom of the substrate and one of the film.", "interface_dipole_eV": "How far joining raises the film's levels against the substrate's, from where a common vacuum level puts them.", "standard_errors": "Rough allowances for tied endings, a field in a slab, charge in r²SCAN's bands or a semimetal's gap on the k-mesh. They aren't statistical, and leave out the method's own error."}, "search": ["the learned potential PET-MAD, with D3's dispersion, relaxed 32 placings, and has a work of separation of 4.22 J/m² for this one", "MoO₃ ends, before relaxing and in one cell of its face, in O, MoO at 1.8 Å, O at 2.2 Å"], "other_endings": [], "bonding": "shortest distance across 1.84 Å (V–O, the film's atom first); contacts within 1.17 times their covalent radii and 0.7 Å of both atoms' shortest: V–O 29.5 per nm² at 1.84–2.54 Å", "structure": {"cell_A": [[7.374, 0.0, 0.0], [0.0, 7.803, 0.0], [0.0, 0.0, 44.8]], "symbols": "O Mo O O O O Mo O O Mo O O O O Mo O O Mo O O O O Mo O O Mo O O O O Mo O O Mo O O O O Mo O O Mo O O O O Mo O O Mo O O O O Mo O O Mo O O O O Mo O O Mo O O O O Mo O O Mo O O O O Mo O O Mo O O O O Mo O O Mo O O O O Mo O V V V V V V V V V V V V V V V V V V V V V V V V V V V V V V V V V V V V V V V V V V V V V V V V V V V V V V", "substrate_atoms": 96, "positions_from_the_learned_potential_A": [[0.92, 0.11, 6.77], [0.92, 0.28, 8.43], [0.92, 2.02, 8.64], [2.76, 7.79, 8.97], [0.92, 3.9, 10.81], [2.76, 1.88, 11.11], [2.76, 3.61, 11.33], [2.77, 3.77, 13.0], [0.92, 1.82, 13.59], [0.92, 1.65, 15.26], [0.92, 3.82, 15.48], [2.77, 1.95, 15.79], [0.92, 1.95, 17.61], [2.77, 0.08, 17.92], [2.77, 2.25, 18.14], [2.77, 2.08, 19.81], [0.92, 0.13, 20.4], [0.91, 0.28, 22.05], [0.85, 2.05, 22.28], [2.73, 0.19, 22.79], [0.87, 4.16, 24.84], [2.69, 1.99, 25.67], [2.8, 4.15, 25.03], [3.77, 4.66, 26.7], [0.92, 4.01, 6.77], [0.92, 4.18, 8.43], [0.92, 5.92, 8.64], [2.76, 3.89, 8.97], [0.92, 0.0, 10.81], [2.76, 5.78, 11.11], [2.76, 7.51, 11.33], [2.77, 7.67, 13.0], [0.92, 5.72, 13.59], [0.92, 5.55, 15.26], [0.92, 7.72, 15.48], [2.77, 5.85, 15.79], [0.92, 5.85, 17.61], [2.77, 3.98, 17.92], [2.77, 6.15, 18.14], [2.77, 5.99, 19.81], [0.92, 4.04, 20.4], [0.95, 4.21, 22.03], [1.03, 5.97, 22.29], [2.71, 3.87, 22.79], [0.91, 7.76, 24.87], [2.81, 5.94, 24.68], [2.8, 7.76, 24.9], [3.66, 7.48, 26.72], [4.61, 0.11, 6.77], [4.61, 0.28, 8.43], [4.6, 2.02, 8.64], [6.45, 7.79, 8.97], [4.6, 3.9, 10.81], [6.45, 1.88, 11.11], [6.45, 3.61, 11.33], [6.45, 3.77, 13.0], [4.61, 1.82, 13.59], [4.61, 1.65, 15.26], [4.61, 3.82, 15.48], [6.45, 1.95, 15.79], [4.61, 1.95, 17.61], [6.45, 0.08, 17.92], [6.45, 2.25, 18.14], [6.45, 2.08, 19.81], [4.61, 0.13, 20.4], [4.62, 0.25, 22.07], [4.67, 2.04, 22.28], [6.49, 7.73, 22.73], [4.64, 3.92, 24.45], [6.61, 1.97, 24.39], [6.47, 3.71, 24.7], [6.31, 3.72, 26.66], [4.61, 4.01, 6.77], [4.61, 4.18, 8.43], [4.6, 5.92, 8.64], [6.45, 3.89, 8.97], [4.6, 0.0, 10.81], [6.45, 5.78, 11.11], [6.45, 7.51, 11.33], [6.45, 7.67, 13.0], [4.61, 5.72, 13.59], [4.61, 5.55, 15.26], [4.61, 7.72, 15.48], [6.45, 5.85, 15.79], [4.61, 5.85, 17.61], [6.45, 3.98, 17.92], [6.45, 6.15, 18.14], [6.45, 5.99, 19.81], [4.61, 4.04, 20.4], [4.56, 4.15, 22.06], [4.51, 5.94, 22.3], [6.48, 4.08, 22.66], [4.65, 0.12, 24.43], [6.29, 6.38, 26.41], [6.46, 0.21, 24.92], [6.21, 1.1, 26.68], [5.91, 4.34, 38.03], [4.68, 3.48, 36.09], [5.92, 4.35, 33.98], [4.69, 3.49, 31.92], [5.94, 4.35, 29.82], [4.8, 3.5, 27.87], [5.91, 6.94, 38.03], [4.68, 6.08, 36.09], [5.92, 6.95, 33.98], [4.69, 6.09, 31.92], [5.93, 6.94, 29.79], [4.74, 6.1, 27.69], [1.0, 6.07, 38.03], [7.14, 5.21, 36.09], [1.0, 6.08, 33.98], [7.14, 5.21, 31.91], [0.99, 6.06, 29.88], [7.18, 5.12, 27.71], [3.45, 5.21, 38.03], [2.23, 4.34, 36.09], [3.46, 5.22, 33.98], [2.23, 4.35, 31.91], [3.48, 5.24, 29.87], [2.31, 4.42, 27.87], [5.91, 1.74, 38.03], [4.68, 0.88, 36.09], [5.92, 1.75, 33.98], [4.68, 0.89, 31.91], [5.95, 1.73, 29.86], [4.69, 0.93, 27.87], [1.0, 0.87, 38.03], [7.14, 0.01, 36.09], [1.0, 0.88, 33.98], [7.14, 0.0, 31.9], [1.03, 0.88, 29.81], [7.17, 7.59, 27.74], [3.45, 0.0, 38.03], [2.23, 6.95, 36.09], [3.46, 0.02, 33.98], [2.23, 6.97, 31.92], [3.46, 0.03, 29.87], [2.25, 7.05, 27.92], [1.0, 3.47, 38.03], [7.14, 2.61, 36.09], [1.0, 3.48, 33.98], [7.16, 2.6, 31.9], [1.01, 3.46, 29.82], [7.23, 2.4, 27.78], [3.45, 2.6, 38.03], [2.23, 1.74, 36.09], [3.46, 2.62, 33.98], [2.23, 1.77, 31.91], [3.46, 2.63, 29.83], [2.28, 1.9, 27.45]], "relaxed_positions_A": [[0.92, 0.11, 6.77], [0.92, 0.28, 8.43], [0.92, 2.02, 8.64], [2.76, 7.79, 8.97], [0.92, 3.9, 10.81], [2.76, 1.88, 11.11], [2.76, 3.61, 11.33], [2.77, 3.77, 13.0], [0.92, 1.82, 13.59], [0.92, 1.65, 15.26], [0.92, 3.82, 15.48], [2.77, 1.95, 15.79], [0.92, 1.95, 17.61], [2.77, 0.08, 17.92], [2.77, 2.25, 18.14], [2.77, 2.08, 19.81], [0.92, 0.13, 20.4], [0.91, 0.06, 22.06], [0.85, 2.11, 22.28], [2.7, 0.26, 22.84], [0.89, 4.3, 24.82], [2.66, 2.15, 25.53], [2.82, 4.28, 25.0], [3.78, 4.85, 26.71], [0.92, 4.01, 6.77], [0.92, 4.18, 8.43], [0.92, 5.92, 8.64], [2.76, 3.89, 8.97], [0.92, 0.0, 10.81], [2.76, 5.78, 11.11], [2.76, 7.51, 11.33], [2.77, 7.67, 13.0], [0.92, 5.72, 13.59], [0.92, 5.55, 15.26], [0.92, 7.72, 15.48], [2.77, 5.85, 15.79], [0.92, 5.85, 17.61], [2.77, 3.98, 17.92], [2.77, 6.15, 18.14], [2.77, 5.99, 19.81], [0.92, 4.04, 20.4], [0.95, 3.97, 22.05], [1.03, 6.01, 22.3], [2.72, 3.96, 22.87], [0.88, 7.88, 24.91], [2.83, 6.09, 24.75], [2.8, 7.92, 24.91], [3.68, 7.74, 26.76], [4.61, 0.11, 6.77], [4.61, 0.28, 8.43], [4.6, 2.02, 8.64], [6.45, 7.79, 8.97], [4.6, 3.9, 10.81], [6.45, 1.88, 11.11], [6.45, 3.61, 11.33], [6.45, 3.77, 13.0], [4.61, 1.82, 13.59], [4.61, 1.65, 15.26], [4.61, 3.82, 15.48], [6.45, 1.95, 15.79], [4.61, 1.95, 17.61], [6.45, 0.08, 17.92], [6.45, 2.25, 18.14], [6.45, 2.08, 19.81], [4.61, 0.13, 20.4], [4.59, 0.1, 22.07], [4.63, 2.12, 22.27], [6.46, 7.8, 22.76], [4.65, 4.03, 24.49], [6.65, 2.14, 24.37], [6.5, 3.89, 24.62], [6.35, 3.87, 26.63], [4.61, 4.01, 6.77], [4.61, 4.18, 8.43], [4.6, 5.92, 8.64], [6.45, 3.89, 8.97], [4.6, 0.0, 10.81], [6.45, 5.78, 11.11], [6.45, 7.51, 11.33], [6.45, 7.67, 13.0], [4.61, 5.72, 13.59], [4.61, 5.55, 15.26], [4.61, 7.72, 15.48], [6.45, 5.85, 15.79], [4.61, 5.85, 17.61], [6.45, 3.98, 17.92], [6.45, 6.15, 18.14], [6.45, 5.99, 19.81], [4.61, 4.04, 20.4], [4.56, 4.0, 22.06], [4.48, 6.02, 22.31], [6.46, 4.17, 22.63], [4.63, 0.32, 24.46], [6.32, 6.54, 26.41], [6.46, 0.38, 24.85], [6.3, 1.28, 26.66], [5.93, 4.45, 37.98], [4.7, 3.58, 36.04], [5.93, 4.46, 33.93], [4.74, 3.61, 31.9], [6.0, 4.48, 29.82], [4.84, 3.65, 27.84], [5.93, 7.05, 37.98], [4.7, 6.18, 36.04], [5.93, 7.06, 33.93], [4.74, 6.2, 31.92], [5.99, 7.08, 29.81], [4.79, 6.28, 27.69], [1.01, 6.18, 37.98], [7.16, 5.32, 36.04], [1.02, 6.19, 33.93], [7.19, 5.33, 31.87], [1.06, 6.18, 29.85], [7.24, 5.27, 27.69], [3.47, 5.31, 37.98], [2.24, 4.45, 36.04], [3.48, 5.32, 33.93], [2.27, 4.47, 31.88], [3.54, 5.35, 29.9], [2.34, 4.51, 27.87], [5.93, 1.84, 37.98], [4.7, 0.98, 36.04], [5.93, 1.86, 33.93], [4.73, 1.01, 31.9], [6.02, 1.87, 29.86], [4.81, 1.09, 27.88], [1.01, 0.98, 37.98], [7.16, 0.12, 36.04], [1.02, 0.99, 33.93], [7.19, 0.13, 31.87], [1.1, 1.0, 29.76], [7.26, 7.76, 27.71], [3.47, 0.11, 37.98], [2.24, 7.05, 36.04], [3.48, 0.12, 33.93], [2.26, 7.08, 31.89], [3.52, 0.15, 29.88], [2.3, 7.13, 27.93], [1.01, 3.58, 37.98], [7.16, 2.72, 36.04], [1.02, 3.59, 33.93], [7.21, 2.72, 31.86], [1.08, 3.58, 29.8], [7.31, 2.61, 27.75], [3.47, 2.71, 37.98], [2.24, 1.85, 36.04], [3.48, 2.72, 33.93], [2.27, 1.88, 31.88], [3.52, 2.76, 29.83], [2.37, 2.03, 27.35]], "largest_force_eV_per_A": 0.077}, "notes_on_the_results": {"warnings": ["The Fermi level has reached r²SCAN's own conduction band, whose carriers hold it back, so the barriers are less sure. The edges are read just behind the relaxed atoms.", "The joined cell has rearranged, moving an atom of O in MoO₃ by 1.9 Å, and another search could end elsewhere.", "The crystals have begun to react or mix, and the values include that. These atoms have lost at least half of their shortest bonds to their own crystal, and are bonded to the other: 1 O of MoO₃ (from Mo to V)."]}, "run_times": ["structure search with the learned potential PET-MAD and D3 (150 atoms): 527 s on 16 vCPUs (AMD EPYC).", "r²SCAN+rVV10 potentials and edges of a bulk crystal in our DFT code (16 atoms): 6 s on 16 vCPUs (AMD EPYC).", "HSE06 band edges of a bulk crystal in our DFT code (16 atoms): 13 s on 16 vCPUs (Intel Xeon).", "r²SCAN+rVV10 relaxation of a slab in our DFT code, 3 runs (54 to 150 atoms): 55 to 1,152 s each on 16 vCPUs (Intel Xeon).", "r²SCAN+rVV10 single point of a slab in our DFT code, 3 runs (54 to 150 atoms): 30 to 564 s each on 16 vCPUs (Intel Xeon)."]}